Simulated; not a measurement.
{"formula": "MoRu2", "space_group": "P6_3/mmc", "property": "Bader charges", "method": {"name": "r²SCAN, with Bader's analysis of the density", "program": "our DFT code", "known_error": "In our tests on over 100 crystals, our DFT code's and VASP's mean charges of an element differed by 0.01 e in the median, and by about 0.3 e at most, in perchlorates, where our DFT code's match a calculation with all the electrons."}, "notes": ["A Bader charge is not an oxidation state: in a salt it's usually smaller, and in an alloy it also counts how the atoms share the space.", "Our own script averages the atoms' charges, and gives any maximum of the density on a bond between two like atoms of a non-metal or metalloid to those atoms.", "Electrons between the atoms, as in an electride, count as an atom's unless the density has a maximum there."], "caution": "The crystal's structure or ground state is in some doubt; see the notes after the results.", "structure": {"cell": {"a": 5.055, "c": 8.008}, "sites": [["Mo", "4f", "1/3", "2/3", -0.0814], ["Ru", "2a", 0, 0, 0], ["Ru", "6h", 0.1754, 0.3508, 0.25]], "relaxed_in": "r²SCAN", "starting_structure": "a guess, made by putting other elements into another crystal's structure, and relaxing or resizing it with learned potentials"}, "values": {"mean_charges_e": {"Mo": 0.68, "Ru": -0.34}, "mean_basin_volumes_Å3": {"Mo": 14.9, "Ru": 14.7}}, "ground_state": {"method": "r²SCAN", "program": "our DFT code", "energy_above_hull_meV_per_atom": 282, "magnetic_order": "none"}, "notes_on_the_results": {"notes": ["The remaining notes are on the crystal's structure and ground state.", "The crystal's relaxation moved far from the starting structure."]}, "run_times": {"this_property": ["Our DFT code, r²SCAN single point with Bader charges (12 atoms, 600 k-points): 85 s on 4 vCPUs (Intel Xeon)."]}}